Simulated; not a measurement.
{"film": "amorphous In–Ga–Zn oxide (In:Ga:Zn = 1:2:1)", "defect": "an oxygen vacancy", "series": "Oxygen vacancies in amorphous In–Ga–Zn oxide (In:Ga:Zn = 1:2:1), from site to site", "method": "Plane-wave PAW DFT in our DFT code, at the one k-point (¼, ¼, ¼) and at the film's own fixed lattice. r²SCAN found the structures, with the middle of a smooth cutoff at 330 eV in the searches and then at 540 eV. HSE06, DD-PBE0 and HISS are single points at those structures, at 510 eV. DD-PBE0 has 1/ε∞ = 0.287 of exact exchange, by the film's calculated ε∞, and HISS is a double range-separated hybrid. An even number of electrons was relaxed without spin, and then tested for a lower magnetic state in r²SCAN, but in the hybrids only at saddles with a narrow gap. \"HSE06, relaxed\" is no single point, but has each structure converged again in HSE06. At each charge DFT relaxed starting structures about the site, and for a full shell that stayed there a learned potential proposed more. The lowest form at the site was taken, which needn't be the lowest in the cell. Where hops were searched, it then settled, step by step, into any lower minimum that it reaches with its electrons kept, either over less than 0.2 eV or, if that minimum is no hop away, by a way no higher than its lowest hop. Values are for the settled form unless they say otherwise. A vacancy lies at that O site of the perfect film which is left over when all O are matched to those by the least movement, so it can move while trapped electrons stay on some of the same metals. An ionised one often settles at another site, and its main level then includes that move. Annealing, which wasn't done, would let an ionised one find lower sites and the glass close up further about it, and so raise its levels. A hop moves an O or H by over 1.5 Å to another site, or changes what an H is bonded to. It keeps any trapped electrons at every minimum and saddle on its way, and in r²SCAN has a barrier back of at least 0.15 eV. Its barrier is r²SCAN's highest saddle over the start, with no zero-point energy or correction for images. Where it has several, those within 0.1 eV of that one were tested too, and some lower ones, as where its prefactor is large. Its rate adds the waiting time over any of them that lengthens the wait by a quarter or more in some method. An untested one may still be the slowest. A rate is along that one way, and counts no time in any minimum but the start. A hop's end may fall further. A single hop may be undone, so these aren't the activation energies of diffusion. Climbing-image nudged elastic bands (NEBs) ran towards the likeliest neighbouring minima. A saddle was sought at each hump, and any that converged was relaxed down both sides, until saddles, or NEBs with no hump, joined the two ends, or a few rounds had run. The lowest hops found are given, with each sort of end in turn. Rates are from harmonic transition-state theory with quantum modes and no thermal expansion, times Skodje and Truhlar's tunnelling factor for a parabolic barrier. A prefactor is one saddle's rate divided by exp(−barrier/kT), so it includes the zero-point energy, which the barrier leaves out. Every method's rate has r²SCAN's prefactor, in which any other mode within 15 cm⁻¹ of zero counts as 15. The modes are the whole cell's, at the lower cutoff. Structures and charges are r²SCAN's. In, Ga and Zn count as bonded to O within 2.65, 2.35 and 2.5 Å, and to H within 2.45, 2.2 and 2.25. A bond to O is broken or made if it passes that by 0.15 Å on both sides. Coordinates are in Å from the O, the vacant site, the H or the middle of two H.", "film's_making": "The film is modelled by 8 cubic, periodic and stoichiometric cells of 171 atoms, with no surface and no hydrogen of their own. A learned potential cooled each from a melt, at 10 K/ps from 1,900 to 700 K, at no pressure. r²SCAN relaxed the cells to zero pressure, though a cube keeps a shear stress of about 1 GPa, and aged them: it put a vacancy (neutral, and +2) or a proton at each O, or a hydride beside each metal atom, relaxed, undid that and relaxed again, and kept any form that was over 0.04 eV lower with no O–O or metal–metal bond. A wider search can still find lower ones. A sputtered or ALD film isn't made so, and its structure may differ.", "known_errors": "At 34 sites r²SCAN's search was repeated with twice the effort and another seed. Of their 50 lowest barriers, 37 stayed within 0.05 eV. The rest moved by a median of 24%, and three several-fold, mostly as the defect began in another form. At the full cutoff and with opposite finite differences, 12 hops' r²SCAN prefactors moved by 0.08 of a decade (root mean square; 20%), but the harmonic approximation itself wasn't tested. Converged again in cells eight times as large, in r²SCAN at the lower cutoff, 61 barriers moved by 0.10 eV (root mean square; 12% of their mean), and most where the defect rearranges the film widely. Nine more had saddles whose filled level lay over r²SCAN's conduction edge or within 0.3 eV of it, and at least four of those ionised. Even with their electrons kept at the defect, the nine fell by 25% on average (17% in HSE06 at those structures), and two by over 75%. At the same structures, 31 r²SCAN barriers differed in VASP by 0.05 eV (root mean square; 6%). Against the RPA at the same structures, 36 barriers of defects with H were on average 12% lower in r²SCAN, and 7 to 8% in HSE06 and DD-PBE0, while HISS's scattered by 12%. For 24 of bare vacancies, the root mean square difference was 5% in HSE06 and DD-PBE0, 10% in r²SCAN and 14% in HISS. ", "lab_check": "We found no measured barrier or rate that is known to be this defect's, so these values are unchecked. Models of films' anneals and transistors' drift that were built on like calculations have missed their tests against measurements.", "cell": {"atoms": "In18 Ga36 Zn18 O99", "side_Å": 13.02, "film's_density_g/cm³": 5.66}, "site": "cell 6, site 138 (InGa2), an O that was chosen at random, apart from its cell's others", "charges": [{"charge": "+2", "start": {"vacant_O_site_in_the_perfect_film": {"its_metals_(and_how_many_O_each_has)": "Ga at 1.82 Å (4 O), Ga at 1.90 Å (4 O), In at 2.20 Å (5 O)", "Bader_charge_e": -1.3, "electron's_potential_energy_over_the_mean_at_O_eV": -0.01}}, "search": "11 relaxations at neighbouring places, 14 NEBs and 15 saddles", "hops": [{"hop": "the vacancy moves", "saddles_on_the_way": 1, "film's_change": {"furthest_move": "O by 1.86 Å", "move_over_0.5_Å": "4 O and 1 Ga", "bonds_broken": "2 In–O and 2 Ga–O", "bonds_made": "4 Ga–O"}, "saddle": {"its_unstable_mode_moves_most": "O", "moving_O's_metals": "Ga at 1.74 Å (4 O), In at 2.01 Å (5 O)", "atoms_within_3.5_Å_of_the_moving_O_xyz": "O 0.00 0.00 0.00; Ga -1.15 -1.10 0.71; In 1.00 1.47 -0.93; O 2.49 1.24 0.47; O -1.79 -2.21 -0.70; O -2.90 -0.42 1.09; O -0.75 -2.49 1.86; O -2.42 1.64 -1.36; Ga 2.35 0.57 2.17; O 1.93 -1.22 2.38; O 0.07 3.27 -0.71; O 1.00 1.16 -2.98", "imaginary_wavenumber_cm⁻¹": 104}, "end": {"metals_about_the_emptied_site": "In3Zn"}, "end_over_the_start_eV": {"r²SCAN": -0.97, "HSE06": -1.07, "DD-PBE0": -1.13, "HISS": -1.29, "HSE06, relaxed": -1.06}, "barrier_eV": {"r²SCAN": 0.24, "HSE06": 0.23, "DD-PBE0": 0.23, "HISS": 0.25, "HSE06, relaxed": 0.23}, "barrier's_range_across_methods": {"eV": 0.02, "percent_of_their_mean": 8}, "zero-point_change_eV": -0.03, "rates": {"100 °C": {"prefactor_THz": 58.0, "log10_of_the_rate_per_second": {"r²SCAN": 10.5, "HSE06": 10.7, "DD-PBE0": 10.6, "HISS": 10.4, "HSE06, relaxed": 10.6}, "range_in_decades": 0.2}, "250 °C": {"prefactor_THz": 56.0, "log10_of_the_rate_per_second": {"r²SCAN": 11.4, "HSE06": 11.5, "DD-PBE0": 11.5, "HISS": 11.4, "HSE06, relaxed": 11.5}, "range_in_decades": 0.2}, "400 °C": {"prefactor_THz": 56.0, "log10_of_the_rate_per_second": {"r²SCAN": 11.9, "HSE06": 12.0, "DD-PBE0": 12.0, "HISS": 11.9, "HSE06, relaxed": 12.0}, "range_in_decades": 0.1}}}, {"hop": "the vacancy moves", "saddles_on_the_way": 1, "at_the_highest": "a rearrangement on the way", "film's_change": {"furthest_move": "O by 1.85 Å", "move_over_0.5_Å": "6 O, 3 Zn, 3 Ga and 2 In", "bonds_broken": "1 In–O, 2 Ga–O and 2 Zn–O", "bonds_made": "3 In–O, 5 Ga–O and 1 Zn–O"}, "saddle": {"its_unstable_mode_moves_most": "Ga", "moving_O's_metals": "Ga at 1.93 Å (4 O), Ga at 1.94 Å (5 O), Zn at 2.10 Å (5 O)", "atoms_within_3.5_Å_of_the_moving_O_xyz": "O 0.00 0.00 0.00; Ga -1.56 1.04 0.45; Ga -0.17 -1.50 -1.22; Zn 0.48 0.63 1.95; Ga 2.68 0.04 0.20; O -2.14 -1.06 -1.24; O -0.78 2.12 1.69; O 1.05 -1.24 2.46; O 0.46 -2.93 -0.01; O 2.38 1.07 1.65; O -2.24 1.87 -1.04; O 0.84 -1.19 -2.75; O -2.92 0.26 1.47; Ga -0.58 -2.26 2.44; O 3.09 0.47 -1.50; Ga -2.66 0.41 -2.20", "imaginary_wavenumber_cm⁻¹": 82}, "end": {"metals_about_the_emptied_site": "In2Zn2"}, "end_over_the_start_eV": {"r²SCAN": -0.03, "HSE06": 0.22, "DD-PBE0": 0.28, "HISS": 0.44, "HSE06, relaxed": 0.21}, "barrier_eV": {"r²SCAN": 0.84, "HSE06": 1.09, "DD-PBE0": 1.15, "HISS": 1.37, "HSE06, relaxed": 1.1}, "barrier's_range_across_methods": {"eV": 0.53, "percent_of_their_mean": 48}, "zero-point_change_eV": -0.08, "rates": {"100 °C": {"prefactor_THz": 32.0, "log10_of_the_rate_per_second": {"r²SCAN": 2.2, "HSE06": -1.2, "DD-PBE0": -2.0, "HISS": -4.9, "HSE06, relaxed": -1.3}, "range_in_decades": 7.1}, "250 °C": {"prefactor_THz": 21.0, "log10_of_the_rate_per_second": {"r²SCAN": 5.3, "HSE06": 2.9, "DD-PBE0": 2.3, "HISS": 0.2, "HSE06, relaxed": 2.7}, "range_in_decades": 5.1}, "400 °C": {"prefactor_THz": 18.0, "log10_of_the_rate_per_second": {"r²SCAN": 7.0, "HSE06": 5.1, "DD-PBE0": 4.7, "HISS": 3.0, "HSE06, relaxed": 5.0}, "range_in_decades": 3.9}}}, {"hop": "the vacancy moves", "saddles_on_the_way": 1, "film's_change": {"furthest_move": "O by 1.90 Å", "move_over_0.5_Å": "3 O, 2 Ga, 3 Zn and 4 In", "bonds_broken": "2 In–O, 1 Ga–O and 3 Zn–O", "bonds_made": "6 In–O, 4 Ga–O and 3 Zn–O"}, "saddle": {"its_unstable_mode_moves_most": "Ga", "moving_O's_metals": "Ga at 1.88 Å (4 O), Ga at 2.01 Å (5 O), Ga at 2.19 Å (5 O)", "atoms_within_3.5_Å_of_the_moving_O_xyz": "O 0.00 0.00 0.00; Ga 0.79 -1.61 -0.56; Ga -0.39 0.74 1.83; Ga -1.44 1.33 -0.98; O -1.20 2.15 0.66; O -0.38 1.00 -2.45; In 1.87 0.90 -1.78; O 0.57 -0.67 2.69; O 2.01 -1.19 -2.00; O 1.03 -2.91 0.70; O -0.14 -2.71 -1.75; O -2.07 0.28 2.66; O -3.22 0.58 -1.17; Zn 0.22 3.47 -0.37", "imaginary_wavenumber_cm⁻¹": 88}, "end": {"metals_about_the_emptied_site": "Ga2Zn"}, "end_over_the_start_eV": {"r²SCAN": 0.53, "HSE06": 0.8, "DD-PBE0": 0.87, "HISS": 1.1, "HSE06, relaxed": 0.8}, "barrier_eV": {"r²SCAN": 0.9, "HSE06": 1.2, "DD-PBE0": 1.3, "HISS": 1.59, "HSE06, relaxed": 1.2}, "barrier's_range_across_methods": {"eV": 0.69, "percent_of_their_mean": 56}, "zero-point_change_eV": -0.16, "rates": {"100 °C": {"prefactor_THz": 6000.0, "log10_of_the_rate_per_second": {"r²SCAN": 3.6, "HSE06": -0.4, "DD-PBE0": -1.8, "HISS": -5.7, "HSE06, relaxed": -0.5}, "range_in_decades": 9.3}, "250 °C": {"prefactor_THz": 3200.0, "log10_of_the_rate_per_second": {"r²SCAN": 6.8, "HSE06": 4.0, "DD-PBE0": 3.0, "HISS": 0.2, "HSE06, relaxed": 3.9}, "range_in_decades": 6.6}, "400 °C": {"prefactor_THz": 2400.0, "log10_of_the_rate_per_second": {"r²SCAN": 8.7, "HSE06": 6.4, "DD-PBE0": 5.7, "HISS": 3.5, "HSE06, relaxed": 6.4}, "range_in_decades": 5.2}}, "notes": ["Its prefactor is unusually large, as the modes are much softer at the saddle. The harmonic rate may be too high."]}]}, {"charge": "0", "start": {"vacant_O_site_in_the_perfect_film": {"its_metals_(and_how_many_O_each_has)": "Ga at 1.82 Å (4 O), Ga at 1.90 Å (4 O), In at 2.20 Å (5 O)", "Bader_charge_e": -1.3, "electron's_potential_energy_over_the_mean_at_O_eV": -0.01}, "trapped_electrons": {"of_the_highest_filled_level": "Ga with 3 O has 20% (and gains 0.70 e), Ga with 3 O has 15% (and gains 0.51 e)", "closest_of_those_metals": "Ga–Ga at 2.47 Å, against 3.18 in the perfect film"}}, "search": "12 relaxations at neighbouring places, 16 NEBs and 21 saddles", "ionising": "It can give electrons to the conduction band. In r²SCAN the lowest such way found has its top 0.70 eV over the start. That is only an upper bound, and has no rate, since the band lies well over its true edge at this k-point. That way is lower than any hop that was found at this charge, so in r²SCAN it would probably ionise first.", "hops": [{"hop": "the vacancy moves", "saddles_on_the_way": 2, "film's_change": {"furthest_move": "O by 2.78 Å", "move_over_0.5_Å": "4 O, 2 Zn, 3 In and 2 Ga", "bonds_broken": "2 In–O, 3 Ga–O and 3 Zn–O", "bonds_made": "3 In–O, 3 Ga–O and 2 Zn–O"}, "saddle": {"its_unstable_mode_moves_most": "O", "moving_O's_metals": "Ga at 1.94 Å (4 O), Ga at 2.01 Å (4 O), Ga at 2.11 Å (4 O)", "atoms_within_3.5_Å_of_the_moving_O_xyz": "O 0.00 0.00 0.00; Ga -1.37 1.33 0.34; Ga 1.98 0.26 -0.28; Ga -0.40 -1.10 -1.76; Zn 0.87 0.91 2.33; Ga -0.90 -1.76 1.84; O -2.22 -0.49 -1.46; O 0.05 -2.62 -0.80; O 2.24 1.43 1.09; O -0.56 2.38 1.58; O 2.67 -1.40 0.09; O -2.88 0.66 1.22; O -2.07 2.33 -1.12; O 2.63 0.87 -1.90", "imaginary_wavenumber_cm⁻¹": 244}, "end": {"trapped_electrons": {"of_the_highest_filled_level": "Ga with 3 O has 25% (and gains 0.82 e), Zn with 4 O has 14% (and gains 0.26 e)", "closest_of_those_metals": "Ga–Zn at 2.59 Å, against 3.12 in the perfect film"}, "metals_about_the_emptied_site": "Ga2Zn"}, "end_over_the_start_eV": {"r²SCAN": 0.36, "HSE06": 0.43, "DD-PBE0": 0.49, "HISS": 0.66, "HSE06, relaxed": 0.42}, "barrier_eV": {"r²SCAN": 1.96, "HSE06": 2.34, "DD-PBE0": 2.57, "HISS": 3.0, "HSE06, relaxed": 2.32}, "barrier's_range_across_methods": {"eV": 1.04, "percent_of_their_mean": 43}, "zero-point_change_eV": -0.14, "rates": {"100 °C": {"prefactor_THz": 7600.0, "log10_of_the_rate_per_second": {"DD-PBE0": -18.8, "HISS": -24.6, "HSE06, relaxed": -15.4}, "range_in_decades": 9.2}, "250 °C": {"prefactor_THz": 4500.0, "log10_of_the_rate_per_second": {"DD-PBE0": -9.1, "HISS": -13.2, "HSE06, relaxed": -6.7}, "range_in_decades": 6.5}, "400 °C": {"prefactor_THz": 3500.0, "log10_of_the_rate_per_second": {"DD-PBE0": -3.7, "HISS": -6.9, "HSE06, relaxed": -1.8}, "range_in_decades": 5.1}}, "notes": ["At the saddle, in r²SCAN and HSE06, the highest filled level lies over the conduction edge or within 0.3 eV of it, so in a larger cell the band may take its electrons.", "At the saddle, in DD-PBE0 and HISS, two electrons are unpaired, though the structure was found without spin.", "At the saddle, the program warns of gap_may_close in HSE06.", "Its prefactor is unusually large, as the modes are much softer at the saddle. The harmonic rate may be too high, or another of its saddles may limit it."]}], "notes": ["Its first way out only rearranged the O about it, while its electrons stayed on the same two metals. The search went on past such minima, and counted them as its own site."]}], "note_on_the_runs": "A run of rough relaxations has up to four, with the time of all and the steps of the longest.", "run_times": ["rough r²SCAN relaxations of a search, in our DFT code, 6 runs (170 atoms): 247 to 601 s each on 8 vCPUs (AMD EPYC).", "rough r²SCAN bands, with their saddles and descents, in our DFT code, 29 runs (170 atoms): 194 to 1,955 s each on 8 vCPUs (AMD EPYC, Intel Xeon).", "r²SCAN saddle search and single point, in our DFT code, 5 runs (170 atoms): 306 to 730 s each on 8 vCPUs (AMD EPYC, Intel Xeon).", "single points in HSE06, DD-PBE0, HISS, with the search for lower states, in our DFT code, 6 runs (170 atoms): 36 to 53 s each on one H200.", "HSE06 saddle search and single point, in our DFT code, 3 runs (170 atoms): 30 to 37 s each on one H200.", "r²SCAN relaxation and single point, in our DFT code, 4 runs (170 atoms): 236 to 371 s each on 8 vCPUs (AMD EPYC, Intel Xeon).", "HSE06 relaxation and single point, in our DFT code, 3 runs (170 atoms): 20 to 31 s each on one H200.", "the whole cell's rough r²SCAN force constants, by finite differences, in our DFT code, 5 runs (170 atoms): 171 to 217 s each on one H200.", "rough r²SCAN bands, with their saddles and descents, in our DFT code (170 atoms): 31 s on one H100.", "single points in HSE06, DD-PBE0, HISS, with the search for lower states, in our DFT code, 2 runs (170 atoms): 42 to 273 s each on one H100.", "HSE06 saddle search and single point, in our DFT code (170 atoms): 35 s on one H100.", "HSE06 relaxation and single point, in our DFT code (170 atoms): 29 s on one H100.", "the whole cell's rough r²SCAN force constants, by finite differences, in our DFT code (170 atoms): 204 s on one H100."]}